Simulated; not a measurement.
{"series": "Adsorption of Ru(dmbd)(CO)3 on hydroxylated crystalline oxides", "what_changes": "the oxide", "about": "These values are gathered from the members' own records, and the series may have further members that aren't given here. A pair of members is compared in the methods that have both. The methods disagree on it if two put it in opposite orders, each by more than any stated margin, and it's otherwise too close to tell if one is within that margin. Signs are counted likewise. A percentage is null where the mean size is within the margin. Agreement between methods doesn't show that they're right.", "quantities": [{"quantity": "adsorption energy, in eV", "methods_and_checks": ["Plane-wave PAW DFT, with one adsorbate in a periodic slab's cell. A learned potential proposed the poses, r²SCAN+rVV10 relaxed the best, and the other functionals took its lowest structure, which they relaxed again on metals and left as it was elsewhere, so another form may be lower in them. Each value is for the lowest structure found in which the adsorbate stays whole, counted from the clean slab and the free adsorbate, and is negative for binding. A member that reacted in every start, or in effect in its lowest structure, is missing. Reactions weren't searched for and no barrier was calculated, so a member with no remark on a lower product may be only metastable too. Members can also differ in their cell, as each one's coverage shows, and unlike surfaces in their slab's thickness and in how fully they're ended."], "members": [{"member": "hydroxylated α-Al₂O₃(0001), with 15.3 bridging OH per nm²", "note": "0.7 per nm²; no bond to the surface; its class is unchecked against measurements", "r²SCAN+rVV10": -0.76, "rev-vdW-DF2": -0.64, "RPBE-D3": -0.77, "HSE06-D3": -0.85, "ωB97M-V": -0.81}, {"member": "hydroxylated anatase TiO₂(001), with 4.7 terminal OH per nm²", "note": "0.8 per nm²; hydrogen-bonded; its class is unchecked against measurements", "r²SCAN+rVV10": -0.79, "rev-vdW-DF2": -0.62, "RPBE-D3": -0.76, "HSE06-D3": -0.9, "ωB97M-V": -0.79}, {"member": "hydroxylated monoclinic ZrO₂(-111), with 4.5 bridging OH per nm²", "note": "0.8 per nm²; H partly bonded to the surface's Zr at 2.51 Å; its class is unchecked against measurements", "r²SCAN+rVV10": -0.95, "rev-vdW-DF2": -0.74, "RPBE-D3": -0.87, "HSE06-D3": -1.12, "ωB97M-V": -1.02}, {"member": "hydroxylated monoclinic HfO₂(-111), with 2.3 terminal OH and 2.3 bridging OH per nm²", "note": "0.8 per nm²; O bonded to the surface's Hf at 2.48 Å; its class is unchecked against measurements", "r²SCAN+rVV10": -1.13, "rev-vdW-DF2": -0.81, "RPBE-D3": -0.69, "HSE06-D3": -1.12, "ωB97M-V": -1.11}], "agreement": {"margin": 0.05, "all methods": {"on_each_member's_sign": {"agree": 4, "disagree": 0}, "on_each_pair's_order": {"agree": 2, "disagree": 3, "too_close_to_tell": 1}}, "rev-vdW-DF2 against r²SCAN+rVV10": {"on_each_member's_sign": {"agree": 4, "disagree": 0}, "on_each_pair's_order": {"agree": 5, "disagree": 0, "too_close_to_tell": 1}, "mean_difference": 0.205, "mean_absolute_difference_as_percent_of_the_mean_size": 22.6, "mean_absolute_difference_in_changes_between_members_as_percent_of_their_mean_size": 50.4}, "RPBE-D3 against r²SCAN+rVV10": {"on_each_member's_sign": {"agree": 4, "disagree": 0}, "on_each_pair's_order": {"agree": 2, "disagree": 3, "too_close_to_tell": 1}, "mean_difference": 0.135, "mean_absolute_difference_as_percent_of_the_mean_size": 15.4, "mean_absolute_difference_in_changes_between_members_as_percent_of_their_mean_size": 110.2}, "HSE06-D3 against r²SCAN+rVV10": {"on_each_member's_sign": {"agree": 4, "disagree": 0}, "on_each_pair's_order": {"agree": 4, "disagree": 0, "too_close_to_tell": 2}, "mean_difference": -0.09, "mean_absolute_difference_as_percent_of_the_mean_size": 10.5, "mean_absolute_difference_in_changes_between_members_as_percent_of_their_mean_size": 44.1}, "ωB97M-V against r²SCAN+rVV10": {"on_each_member's_sign": {"agree": 4, "disagree": 0}, "on_each_pair's_order": {"agree": 5, "disagree": 0, "too_close_to_tell": 1}, "mean_difference": -0.025, "mean_absolute_difference_as_percent_of_the_mean_size": 3.9, "mean_absolute_difference_in_changes_between_members_as_percent_of_their_mean_size": 25.2}}}]}